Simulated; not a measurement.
{"material": "Pm-3m NbRh₃(100) on Im-3 IrAs₃(100)", "family": "metals on semiconductors and insulators", "design": {"substrate": "IrAs3", "film": "NbRh3", "fit": 1}, "method": "One abrupt interface between two stoichiometric slabs in vacuum, at 0 K, with the film strained to the substrate. Indices are on the axes of each space group's standard setting. Each crystal was relaxed beforehand in r²SCAN+rVV10 in VASP. The learned potential PET-MAD ranked its faces and endings, and with D3 chose the arrangement, and but for magnetic metals and some other magnets set the film's thinning and inner displacements and each slab's far face, which DFT holds as they are. r²SCAN+rVV10 in our DFT code (PAW, 480 eV, dipole correction) relaxed up to 6 Å on each side of the interface, and the same atoms of each slab alone, for up to three pairs of endings. The values are those of the pair with the highest work of separation less the cost of its two cuts, which is the potential's less what the bare slabs gain in DFT. Band edges are those of the unstrained bulk crystals in HSE06, plus any spin–orbit shift from r²SCAN in VASP, lined up by the atoms' potentials in each slab's middle, and followed to the interface along any field there.", "check_against_measurements": {"summary": "The barriers were compared with published measurements on 249 pairs, whatever face was measured and with a pair's two barriers related by its measured gap, and were 0.45 eV off for electrons and 0.53 for holes (root mean square), with the largest misses on wide gaps. Their differences between two substrates under one metal beat predicting none, though for electrons only narrowly without the gaps of over 5 eV, but those between two metals on one substrate didn't: they were 0.44 eV off against 0.38, though 70% of those measured at 0.2 eV or more had the right sign. The works were compared with those of 62 pairs, mostly from liquid drops on ceramics or glass and then raised by 28% (the median by which the solid metals' calculated surface energies exceed their liquids' measured surface tensions), and were 0.76 J/m² too high on average, most of all on nitrides, SiC and diamond, and their differences were worse than predicting none (1.04 against 0.54 J/m²). The dipole is unchecked. Where two metals' barriers were calculated to differ by 0.65 eV or more, the measured difference was typically a third of that, so a ranking of metals is the calculation's, and may not hold in real contacts. The 25 electron barriers that were calculated at 0.6 eV or less, with 1.5 eV or more for holes, were 0.5 eV too low on average. About a fifth of the library was added after this comparison: most of its magnets, ordered alloys and semimetals, every crystal of over 24 atoms, and those with Pr, Nd or a noble gas. Eleven electron barriers with those metals, seven of them Cr's, were then 0.77 eV off, or 0.43 without Cr on BN, which was 2.2 eV too low. Three more were stopped unfinished.", "properties": {"electron barrier": {"bar": "missed, with an error in a change of substrate of 0.63 eV, against a bar of 0.40 and 1.31 for predicting no change", "least_change_taken_as_resolved": "0.65 eV"}, "hole barrier": {"bar": "missed, with an error in a change of substrate of 0.80 eV, against a bar of 0.40 and 1.71 for predicting no change", "least_change_taken_as_resolved": "0.8 eV"}}, "failed": {"a barrier's change between two metals on one substrate": "an error of 0.44 eV, against a bar of 0.40 and 0.38 for predicting no change", "work of separation": "an error in a change of 1.04 J/m², against a bar of 0.45 and 0.54 for predicting no change"}}, "known_limit": "Against measurements of liquid metals on crystals with a gap, this method's works of separation did worse than predicting no change. They are those of ideal, clean faces, and can be many times the measured ones, above all on diamond, SiC and nitrides.", "warnings": ["Nothing tests how far the two crystals would react in time, or whether this interface could be grown. Other faces, endings or oxygen contents can give very different values."], "caution": "Some of these results are doubtful; see the notes after them.", "substrate": {"formula": "IrAs3", "space_group": "Im-3", "lattice_lengths_A": [8.492, 8.492, 8.492], "face": "(100)", "cells_in_the_ending": 1, "outer_planes_before_relaxing": "As₂, As₄ at 1.3 Å, Ir₄ at 2.1 Å, As₄ at 3.0 Å (the cut goes through a plane of As₄, and leaves it partly filled, with As₂)", "on_the_relaxed_bare_face": "each element's outermost atom lies at a depth of 0.0 Å for As and 1.6 Å for Ir", "hse06_gap_eV": 0.73, "r2scan_rvv10_gap_without_spin_orbit_coupling_eV": 0.4, "spin_orbit_coupling_included": true, "bare_ionisation_energy_eV": 4.76, "bare_electron_affinity_eV": 4.03}, "film": {"formula": "NbRh3", "space_group": "Pm-3m", "lattice_lengths_A": [3.86, 3.86, 3.86], "face": "(100)", "cells_in_the_ending": 1, "outer_planes_before_relaxing": "Rh₂, NbRh at 1.9 Å", "on_the_relaxed_bare_face": "each element's outermost atom lies at a depth of 0.0 Å for Rh and 1.8 Å for Nb", "note": "The lattice lengths are the unstrained crystal's, and the bare levels the strained film's.", "bare_work_function_eV": 4.66}, "fit": "5 cells of NbRh₃(100) on 1 of IrAs₃(100), with [02-1] along [001], in 72.1 Å² and 156 atoms; the film is strained by −1.6% and −1.6% in the plane and +1.7% along its normal", "values": {"electron_barrier_eV": 1.02, "hole_barrier_eV": -0.29, "work_of_separation_J_per_m2": 3.24, "shortest_distance_across_A": 2.31, "interface_dipole_eV": -0.39}, "standard_errors": {"work_of_separation_J_per_m2": 0.04, "electron_barrier_eV": 0.29, "hole_barrier_eV": 0.29, "interface_dipole_eV": 0.3, "shortest_distance_across_A": 0.05}, "definitions": {"electron_barrier_eV": "The substrate's conduction edge less the Fermi level.", "hole_barrier_eV": "The Fermi level less the substrate's valence edge.", "work_of_separation_J_per_m2": "The energy to part the interface into two relaxed slabs, with the film still strained.", "shortest_distance_across_A": "The shortest distance between an atom of the substrate and one of the film.", "interface_dipole_eV": "How far joining raises the film's levels against the substrate's, from where a common vacuum level puts them.", "standard_errors": "Rough allowances for tied endings, a field in a slab, charge in r²SCAN's bands or a semimetal's gap on the k-mesh. They aren't statistical, and leave out the method's own error."}, "search": ["the learned potential PET-MAD, with D3's dispersion, relaxed 32 placings of 2 pairs of endings, and has a work of separation of 3.38 J/m² for this one", "IrAs₃ ends, before relaxing and in one cell of its face, in As₂, As₄ at 1.3 Å, Ir₄ at 2.1 Å, As₄ at 3.0 Å (the cut goes through a plane of As₄, and leaves it partly filled, with As₂)", "NbRh₃ ends, before relaxing and in one cell of its face, in Rh₂, NbRh at 1.9 Å"], "other_endings": ["in the same DFT with NbRh₃ ending in NbRh, Rh₂ at 1.9 Å, which ranks 0.08 J/m² behind: electron barrier 1.10 eV, hole barrier −0.38 eV, dipole −0.19 eV and work of separation 3.16 J/m², with a bare work function of 4.95 eV for NbRh₃ and Rh–As nearest across (its joined cell's furthest atom, of As, moved 0.92 Å; less sure, for charge in r²SCAN's own bands, a negative barrier, states deep in a bare slab's gap and a rearranged bare slab)", "another pair of endings ties with the first, in this ranking or in the potential's alone, so its values could have come first"], "bonding": "shortest distance across 2.31 Å (Rh–As, the film's atom first); contacts within 1.17 times their covalent radii and 0.7 Å of both atoms' shortest: Rh–As 25.0 per nm² at 2.31–2.98 Å", "structure": {"cell_A": [[8.492, 0.0, 0.0], [0.0, 8.492, 0.0], [0.0, 0.0, 50.4]], "symbols": "As As As As As As Ir Ir Ir Ir As As As As As As As As As As As As Ir Ir Ir Ir As As As As As As As As As As As As Ir Ir Ir Ir As As As As As As As As As As As As Ir Ir Ir Ir As As As As As As As As As As As As Ir Ir Ir Ir As As As As As As As As As As As As Ir Ir Ir Ir As As As As As As Nb Rh Rh Rh Nb Rh Rh Rh Nb Rh Rh Rh Nb Rh Rh Rh Nb Rh Rh Rh Nb Rh Rh Rh Nb Rh Rh Rh Nb Rh Rh Rh Nb Rh Rh Rh Nb Rh Rh Rh Nb Rh Rh Rh Nb Rh Rh Rh Nb Rh Rh Rh Nb Rh Rh Rh Nb Rh Rh Rh", "substrate_atoms": 96, "positions_from_the_learned_potential_A": [[7.37, 2.92, 7.16], [1.12, 2.93, 7.16], [3.05, 8.48, 8.51], [5.44, 8.48, 8.51], [4.24, 5.4, 8.81], [4.24, 3.11, 8.9], [2.17, 6.41, 9.4], [6.36, 2.11, 9.3], [6.32, 6.41, 9.4], [2.13, 2.11, 9.3], [8.49, 7.28, 10.11], [8.49, 1.24, 10.11], [1.26, 4.26, 10.13], [7.23, 4.26, 10.13], [3.0, 7.23, 11.44], [5.48, 1.28, 11.43], [5.49, 7.22, 11.44], [3.01, 1.28, 11.43], [7.21, 4.24, 12.62], [1.28, 4.24, 12.62], [0.0, 1.23, 12.7], [0.0, 7.26, 12.7], [6.37, 2.12, 13.53], [2.12, 6.37, 13.53], [2.12, 2.12, 13.53], [6.37, 6.37, 13.53], [4.25, 3.01, 14.36], [4.25, 5.48, 14.36], [5.54, 0.0, 14.42], [2.95, 0.0, 14.42], [7.26, 2.95, 15.65], [1.23, 5.54, 15.65], [1.23, 2.95, 15.65], [7.26, 5.54, 15.65], [2.95, 0.0, 16.88], [5.54, 0.0, 16.88], [4.25, 5.48, 16.94], [4.25, 3.01, 16.94], [2.12, 6.37, 17.77], [6.37, 2.12, 17.77], [6.37, 6.37, 17.77], [2.12, 2.12, 17.77], [0.0, 7.26, 18.6], [0.0, 1.23, 18.6], [1.29, 4.25, 18.66], [7.2, 4.25, 18.66], [3.01, 7.2, 19.9], [5.48, 1.29, 19.9], [5.48, 7.2, 19.9], [3.01, 1.29, 19.9], [7.2, 4.25, 21.13], [1.29, 4.25, 21.13], [0.0, 1.23, 21.19], [0.0, 7.26, 21.19], [6.37, 2.12, 22.02], [2.12, 6.37, 22.02], [2.12, 2.12, 22.02], [6.37, 6.37, 22.02], [4.25, 3.01, 22.85], [4.25, 5.48, 22.85], [5.54, 0.0, 22.91], [2.95, 8.49, 22.91], [7.26, 2.95, 24.14], [1.23, 5.54, 24.14], [1.23, 2.95, 24.14], [7.26, 5.54, 24.14], [2.95, 0.0, 25.38], [5.54, 0.0, 25.38], [4.25, 5.48, 25.44], [4.25, 3.01, 25.44], [2.12, 6.37, 26.27], [6.37, 2.12, 26.27], [6.37, 6.37, 26.27], [2.12, 2.12, 26.27], [0.0, 7.28, 27.05], [0.0, 1.24, 27.1], [1.27, 4.24, 27.08], [7.19, 4.24, 27.13], [3.01, 7.2, 28.38], [5.5, 1.32, 28.44], [5.46, 7.24, 28.36], [3.01, 1.29, 28.42], [7.2, 4.16, 29.58], [1.28, 4.14, 29.5], [0.02, 1.18, 29.7], [0.03, 7.23, 29.58], [6.41, 2.06, 30.54], [2.12, 6.3, 30.42], [2.15, 2.04, 30.51], [6.41, 6.36, 30.35], [4.27, 2.97, 31.31], [4.33, 5.41, 31.18], [5.93, 0.02, 31.76], [2.61, 8.39, 31.58], [1.61, 4.6, 32.17], [7.46, 5.49, 32.27], [1.6, 4.66, 43.24], [0.75, 2.11, 43.24], [2.44, 2.96, 41.36], [8.39, 3.81, 41.36], [1.6, 4.66, 39.35], [0.75, 2.11, 39.39], [2.44, 2.96, 37.45], [8.4, 3.81, 37.45], [1.6, 4.65, 35.38], [0.76, 2.13, 35.5], [2.53, 2.88, 33.39], [8.38, 3.67, 33.48], [3.3, 1.26, 43.24], [2.45, 7.21, 43.24], [4.14, 8.05, 41.36], [1.6, 0.41, 41.36], [3.3, 1.26, 39.35], [2.45, 7.2, 39.39], [4.15, 8.06, 37.45], [1.6, 0.41, 37.45], [3.32, 1.24, 35.44], [2.47, 7.21, 35.48], [4.15, 8.12, 33.43], [1.58, 0.47, 33.62], [6.7, 2.96, 43.24], [5.84, 0.41, 43.24], [7.54, 1.26, 41.36], [4.99, 2.11, 41.36], [6.69, 2.96, 39.35], [5.84, 0.41, 39.39], [7.55, 1.26, 37.46], [4.99, 2.12, 37.45], [6.68, 2.93, 35.47], [5.82, 0.44, 35.51], [7.55, 1.23, 33.54], [5.06, 2.12, 33.49], [8.39, 8.05, 43.24], [7.54, 5.51, 43.24], [0.75, 6.35, 41.36], [6.69, 7.2, 41.36], [8.39, 8.06, 39.35], [7.54, 5.5, 39.39], [0.75, 6.35, 37.43], [6.7, 7.2, 37.44], [8.38, 8.08, 35.49], [7.57, 5.48, 35.48], [0.8, 6.46, 33.49], [6.69, 7.23, 33.67], [5.0, 6.36, 43.24], [4.15, 3.81, 43.24], [5.84, 4.66, 41.36], [3.3, 5.51, 41.36], [5.0, 6.36, 39.35], [4.14, 3.81, 39.39], [5.84, 4.66, 37.43], [3.29, 5.5, 37.43], [4.99, 6.35, 35.5], [4.08, 3.78, 35.47], [5.79, 4.63, 33.65], [3.39, 5.62, 33.48]], "relaxed_positions_A": [[7.37, 2.92, 7.16], [1.12, 2.93, 7.16], [3.05, 8.48, 8.51], [5.44, 8.48, 8.51], [4.24, 5.4, 8.81], [4.24, 3.11, 8.9], [2.17, 6.41, 9.4], [6.36, 2.11, 9.3], [6.32, 6.41, 9.4], [2.13, 2.11, 9.3], [8.49, 7.28, 10.11], [8.49, 1.24, 10.11], [1.26, 4.26, 10.13], [7.23, 4.26, 10.13], [3.0, 7.23, 11.44], [5.48, 1.28, 11.43], [5.49, 7.22, 11.44], [3.01, 1.28, 11.43], [7.21, 4.24, 12.62], [1.28, 4.24, 12.62], [0.0, 1.23, 12.7], [0.0, 7.26, 12.7], [6.37, 2.12, 13.53], [2.12, 6.37, 13.53], [2.12, 2.12, 13.53], [6.37, 6.37, 13.53], [4.25, 3.01, 14.36], [4.25, 5.48, 14.36], [5.54, 0.0, 14.42], [2.95, 0.0, 14.42], [7.26, 2.95, 15.65], [1.23, 5.54, 15.65], [1.23, 2.95, 15.65], [7.26, 5.54, 15.65], [2.95, 0.0, 16.88], [5.54, 0.0, 16.88], [4.25, 5.48, 16.94], [4.25, 3.01, 16.94], [2.12, 6.37, 17.77], [6.37, 2.12, 17.77], [6.37, 6.37, 17.77], [2.12, 2.12, 17.77], [0.0, 7.26, 18.6], [0.0, 1.23, 18.6], [1.29, 4.25, 18.66], [7.2, 4.25, 18.66], [3.01, 7.2, 19.9], [5.48, 1.29, 19.9], [5.48, 7.2, 19.9], [3.01, 1.29, 19.9], [7.2, 4.25, 21.13], [1.29, 4.25, 21.13], [0.0, 1.23, 21.19], [0.0, 7.26, 21.19], [6.37, 2.12, 22.02], [2.12, 6.37, 22.02], [2.12, 2.12, 22.02], [6.37, 6.37, 22.02], [4.25, 3.01, 22.85], [4.25, 5.48, 22.85], [5.54, 0.0, 22.91], [2.95, 8.49, 22.91], [7.26, 2.95, 24.14], [1.23, 5.54, 24.14], [1.23, 2.95, 24.14], [7.26, 5.54, 24.14], [2.95, 0.0, 25.38], [5.54, 0.0, 25.38], [4.25, 5.48, 25.44], [4.25, 3.01, 25.44], [2.12, 6.37, 26.27], [6.37, 2.12, 26.27], [6.37, 6.37, 26.27], [2.12, 2.12, 26.27], [0.0, 7.27, 27.07], [0.0, 1.23, 27.1], [1.27, 4.24, 27.09], [7.2, 4.25, 27.14], [3.02, 7.2, 28.39], [5.49, 1.32, 28.43], [5.48, 7.24, 28.38], [3.01, 1.3, 28.43], [7.22, 4.19, 29.61], [1.31, 4.17, 29.53], [0.03, 1.21, 29.7], [0.03, 7.25, 29.61], [6.4, 2.08, 30.5], [2.14, 6.3, 30.45], [2.15, 2.07, 30.52], [6.42, 6.36, 30.39], [4.3, 2.97, 31.33], [4.33, 5.41, 31.2], [5.91, 0.16, 31.87], [2.59, 8.39, 31.62], [1.59, 4.55, 32.18], [7.42, 5.45, 32.3], [1.58, 4.65, 43.27], [0.73, 2.1, 43.27], [2.42, 2.95, 41.4], [8.37, 3.8, 41.39], [1.58, 4.65, 39.38], [0.73, 2.1, 39.42], [2.41, 2.95, 37.49], [8.38, 3.8, 37.47], [1.58, 4.63, 35.45], [0.74, 2.11, 35.52], [2.48, 2.86, 33.47], [8.35, 3.7, 33.57], [3.28, 1.25, 43.27], [2.43, 7.2, 43.27], [4.12, 8.04, 41.4], [1.58, 0.4, 41.39], [3.28, 1.25, 39.38], [2.43, 7.19, 39.42], [4.12, 8.05, 37.47], [1.58, 0.4, 37.49], [3.3, 1.23, 35.46], [2.45, 7.19, 35.49], [4.13, 8.11, 33.5], [1.54, 0.44, 33.65], [6.68, 2.95, 43.27], [5.82, 0.4, 43.27], [7.52, 1.25, 41.4], [4.97, 2.1, 41.39], [6.67, 2.95, 39.38], [5.82, 0.4, 39.42], [7.52, 1.25, 37.48], [4.97, 2.11, 37.48], [6.65, 2.91, 35.49], [5.81, 0.42, 35.54], [7.53, 1.23, 33.59], [5.02, 2.1, 33.55], [8.37, 8.04, 43.27], [7.52, 5.5, 43.27], [0.73, 6.34, 41.4], [6.67, 7.19, 41.39], [8.37, 8.05, 39.38], [7.52, 5.5, 39.42], [0.73, 6.34, 37.46], [6.68, 7.18, 37.47], [8.35, 8.07, 35.49], [7.54, 5.48, 35.51], [0.75, 6.39, 33.54], [6.66, 7.2, 33.66], [4.98, 6.35, 43.27], [4.13, 3.8, 43.27], [5.82, 4.65, 41.4], [3.28, 5.5, 41.39], [4.97, 6.35, 39.38], [4.12, 3.8, 39.42], [5.82, 4.64, 37.46], [3.27, 5.49, 37.46], [4.96, 6.34, 35.5], [4.05, 3.78, 35.49], [5.76, 4.61, 33.68], [3.35, 5.61, 33.49]], "largest_force_eV_per_A": 0.026}, "notes_on_the_results": {"warnings": ["Alone, the slab of IrAs₃ has states deep in its gap, as a face that isn't fully reconstructed does. Its bare levels, the dipole and the work may therefore be far from a real surface's, and so may the line-up where the crystals hardly bond.", "The Fermi level has reached r²SCAN's own valence band, whose carriers hold it back, so the barriers are less sure. The edges are read just behind the relaxed atoms.", "A negative barrier's size isn't reliable, since the edges were corrected after the charge had settled, and the k-mesh misses the band's extremum. It means that there is little or no barrier, and that the other is about the gap.", "Alone, the slab of IrAs₃ has rearranged, moving an atom of As by 1.4 Å, much as in the joined cell. Its bare levels are that slab's, and the work is measured against it."]}, "run_times": ["structure search with the learned potential PET-MAD and D3 (156 atoms): 371 s on 16 vCPUs (AMD EPYC).", "r²SCAN+rVV10 potentials and edges of a bulk crystal in our DFT code (16 atoms): 7 s on 16 vCPUs (AMD EPYC).", "HSE06 band edges of a bulk crystal in our DFT code (16 atoms): 31 s on 16 vCPUs (AMD EPYC).", "r²SCAN+rVV10 relaxation of a slab in our DFT code, 5 runs (60 to 156 atoms): 28 to 516 s each on 16 vCPUs (AMD EPYC, Intel Xeon).", "r²SCAN+rVV10 single point of a slab in our DFT code, 2 runs (156 atoms): 326 to 348 s each on 60 vCPUs (Intel Xeon).", "r²SCAN+rVV10 single point of a slab in our DFT code, 3 runs (60 to 96 atoms): 40 to 231 s each on 16 vCPUs (AMD EPYC, Intel Xeon)."]}